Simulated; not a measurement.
{"series": "Ions by the loss of X from RhH2X, in the gas", "what_changes": "the ligand X", "about": "These values are gathered from the members' own records, and the series may have further members that aren't given here. A pair of members is compared in the methods that have both. The methods disagree on it if two put it in opposite orders, each by more than any stated margin, and it's otherwise too close to tell if one is within that margin. Signs are counted likewise. A percentage is null where the mean size is within the margin. Agreement between methods doesn't show that they're right.", "quantities": [{"quantity": "the threshold at 0 K of dissociative attachment, with the electron on what is lost, in eV", "methods_and_checks": ["A threshold is the least energy that an electron has to bring for the parts at rest, with no barrier or resonance calculated, and a negative one means that the step gives out energy. Single points in PySCF, in a triple-zeta basis with diffuse functions (quadruple zeta for CCSD(T)), on ωB97X-D3(BJ) structures, with a shared spin–orbit shift and, unless the value is vertical, zero-point energy. A member may never have been made. Each ion has the lowest form that any start reached. Other isomers weren't searched for, and may lie lower. Thresholds of attachment aren't checked against measurements."], "members": [{"member": "e⁻ + RhH3 → RhH2 + H⁻ (X = H)", "ωB97M-V": 2.04, "PBE0-D3(BJ)": 2.15, "r²SCAN-D4": 2.25, "B2GP-PLYP-D3(BJ)": 2.36, "CCSD(T)": 2.22}, {"member": "e⁻ + RhH2F → RhH2 + F⁻ (X = F)", "note": "One start of RhH2F rearranged or fell apart, and ended 0.2 eV lower in the search's def2-SVP. The values are for the intact form.", "ωB97M-V": 0.3, "PBE0-D3(BJ)": 0.3, "r²SCAN-D4": 0.52, "B2GP-PLYP-D3(BJ)": 0.25, "CCSD(T)": 0.34}, {"member": "e⁻ + RhH2Cl → RhH2 + Cl⁻ (X = Cl)", "note": "One start of RhH2Cl rearranged or fell apart, and ended 0.2 eV lower in the search's def2-SVP. The values are for the intact form.", "ωB97M-V": -0.5, "PBE0-D3(BJ)": -0.43, "r²SCAN-D4": -0.29, "B2GP-PLYP-D3(BJ)": -0.36, "CCSD(T)": -0.37}], "agreement": {"margin": 0.05, "all methods": {"on_each_member's_sign": {"agree": 3, "disagree": 0}, "on_each_pair's_order": {"agree": 3, "disagree": 0}}, "PBE0-D3(BJ) against ωB97M-V": {"on_each_member's_sign": {"agree": 3, "disagree": 0}, "on_each_pair's_order": {"agree": 3, "disagree": 0}, "mean_difference": 0.06, "mean_absolute_difference_as_percent_of_the_mean_size": 6.3, "mean_absolute_difference_in_changes_between_members_as_percent_of_their_mean_size": 4.3}, "r²SCAN-D4 against ωB97M-V": {"on_each_member's_sign": {"agree": 3, "disagree": 0}, "on_each_pair's_order": {"agree": 3, "disagree": 0}, "mean_difference": 0.213, "mean_absolute_difference_as_percent_of_the_mean_size": 22.5, "mean_absolute_difference_in_changes_between_members_as_percent_of_their_mean_size": 0.4}, "B2GP-PLYP-D3(BJ) against ωB97M-V": {"on_each_member's_sign": {"agree": 3, "disagree": 0}, "on_each_pair's_order": {"agree": 3, "disagree": 0}, "mean_difference": 0.137, "mean_absolute_difference_as_percent_of_the_mean_size": 18.0, "mean_absolute_difference_in_changes_between_members_as_percent_of_their_mean_size": 14.6}, "CCSD(T) against ωB97M-V": {"on_each_member's_sign": {"agree": 3, "disagree": 0}, "on_each_pair's_order": {"agree": 3, "disagree": 0}, "mean_difference": 0.117, "mean_absolute_difference_as_percent_of_the_mean_size": 12.3, "mean_absolute_difference_in_changes_between_members_as_percent_of_their_mean_size": 5.5}}}]}